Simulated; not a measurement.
{"formula": "K2TlAs", "space_group": "Pbcm", "property": "orbital make-up of the electronic states", "method": {"name": "r²SCAN+rVV10, with Löwdin's projections of the states", "program": "our DFT code", "known_error": "In our tests on 61 crystals, our DFT code and VASP agreed within 0.05 eV on a centre and 1 point on a share nine times in ten, but another choice of orbitals often changes a share by 10 to 60% of itself, and typically moves a centre by 0.1 eV, or by 0.3 for an early metal's d and 0.7 for a metal's p."}, "notes": ["Our DFT code projects the states on free atoms' orbitals, made orthogonal by Löwdin's method, and our own script averages over energy, so counts and shares are approximate.", "A shell's centre is the mean energy of the middle 80% of its filled states, over all its element's atoms, and its marks are the means around their 10% and 90% points. Its count includes its share of the bonds, so a formally empty shell has one too.", "Energies are from the Fermi level, and states are counted down to −17 eV. A shell may have gaps between its marks, so its centre is a mean and needn't be a level. Weight in a distant band can pull a mark far out, and the centre too.", "Densities of states are of both spins, and are converged to about 5%, except beside narrow peaks and in dips. Those at the Fermi level are averaged over about 0.1 eV, so beside a steep edge they take in its tail.", "The empty d shell of K isn't projected on, though those of Ca, Sr and Ba are. So the other atoms' figures take in part of that weight, and can read up to about a fifth higher than they would beside one of those three.", "The rest of the states lies in shells that aren't named, such as most elements' outer s, or in no orbital, as between the atoms. Most metals' empty p shells aren't projected on, so their neighbours' counts and shares take in part of that weight.", "These states are calculated without spin–orbit coupling, which would split Tl 6p."], "caution": "Some of these results are doubtful; see the notes after them.", "values": {"filled_shells": {"K 3p": {"electrons_per_atom": 6.0, "centre_eV": -14.56, "lower_mark_eV": -14.8, "upper_mark_eV": -14.4}, "Tl 6s": {"electrons_per_atom": 1.5, "centre_eV": -5.6, "lower_mark_eV": -8.6, "upper_mark_eV": -2.2}, "Tl 6p": {"electrons_per_atom": 1.9, "centre_eV": null, "lower_mark_eV": null, "upper_mark_eV": -0.2}, "As 4s": {"electrons_per_atom": 1.7, "centre_eV": -9.13, "lower_mark_eV": -10.6, "upper_mark_eV": -6.2}, "As 4p": {"electrons_per_atom": 4.2, "centre_eV": -0.85, "lower_mark_eV": -3.1, "upper_mark_eV": -0.1}}, "states_at_the_fermi_level_per_eV_per_atom": 0.15, "mean_states_per_eV_per_atom_in_ranges_from_the_fermi_level": {"−1.5 to 0 eV": 0.8, "−0.3 to 0 eV": 1.15, "0 to 0.3 eV": 0.084, "0 to 1.5 eV": 0.12}, "shares_at_the_fermi_level_percent": {"As 4p": 68, "Tl 6p": 19, "Tl 6s": 6, "the rest": 6}, "states_at_the_fermi_level_per_eV_per_atom_of_its_element": {"Tl 6s": 0.038, "Tl 6p": 0.12, "As 4s": 0.002, "As 4p": 0.42}}, "structure": {"cell": {"a": 6.662, "b": 12.43, "c": 6.215}, "sites": [["K", "4d", 0.0734, 0.1547, 0.25], ["K", "4d", 0.3211, 0.4755, 0.25], ["Tl", "4c", 0.5617, 0.25, 0], ["As", "4d", 0.1791, 0.8859, 0.25]], "relaxed_in": "r²SCAN+rVV10", "starting_structure": "a guess, made by putting other elements into another crystal's structure, and relaxing or resizing it with learned potentials"}, "ground_state": {"method": "r²SCAN+rVV10", "program": "our DFT code", "energy_above_hull_meV_per_atom": 0, "magnetic_order": "none"}, "notes_on_the_results": {"notes": ["Part of Tl 6p lies far down, among the s bands, which pull its lower mark down to −9.2 eV, and can pull its centre too, which comes out at −2.25 eV, so neither is given as a value.", "Averaged over about 0.1 eV, the curve that gives the ranges' means has 0.351 at its own Fermi level, so the figures at the Fermi level depend much on how the states are smeared and sampled.", "Within 1.5 eV of the Fermi level the density of states, per eV and atom and averaged over about 0.1 eV, is highest (1.39) at −0.15 eV. It stays above half of that from −0.93 to −0.03 eV. Within 1.5 eV of the Fermi level it is lowest (0.087) at +1.30 eV.", "The remaining notes are on the crystal's structure and ground state.", "The ground state's bands, in r²SCAN+rVV10, touch or overlap only slightly, and that functional can close a real gap.", "Spin–orbit coupling takes the ground state's density of states at the Fermi level from 0.15 to 0.00 per eV per atom."]}, "run_times": {"this_property": ["Our DFT code, r²SCAN+rVV10 single point with density of states (16 atoms, 108 k-points, 660-point k-mesh for the density of states): 1.8 min on 16 vCPUs (Intel Xeon)."]}}